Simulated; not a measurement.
{"material": "amorphous Si₇₆Ta₁₇Y₇ oxide", "family": "silicate, aluminate and oxynitride glasses", "design": {"Al": 0, "Mg": 0, "Sr": 0, "La": 0, "Y": 7, "Sc": 0, "Ta": 17, "Ti": 0, "nitrogen": 0}, "nominal_atomic_percent": {"Si": 24.92, "Ta": 5.57, "Y": 2.29, "O": 67.21}, "method": "One small cell of this glass, which a learned potential quenched from the melt. r²SCAN in the DFT code relaxed the atoms without spin, in a cell whose volume the potential had set, and HSE06 was run on the result. A gap lies between a cell's highest filled and lowest empty levels at Γ, so tail and defect states count. The formation energy is from the elements' crystals and O₂ and N₂ molecules, with no correction. The quench is many orders of magnitude faster than any real melt's, and the glass has no hydrogen or pores, so a deposited film may be denser or lighter. This composition may crystallise or unmix when it is really melted.", "check_against_measurements": "None of these values has been checked against measurements.", "atoms_in_the_cell": {"O": 53, "Si": 20, "Ta": 4, "Y": 2}, "shows_crystalline_order": false, "formation_energy_ev_per_atom": -2.968, "r2scan_gap_ev": 4.397, "hse06_gap_ev": 5.573, "relaxation": {"converged": true, "steps": 7, "energy_change_ev": -0.131, "largest_force_left_ev_per_angstrom": 0.05}, "structure_from_the_learned_potential": {"cubic_cell_side_angstrom": 10.701, "positions_angstrom": {"O": [[8.776, 9.357, 4.096], [10.324, 6.974, 10.616], [0.27, 2.346, 6.651], [9.851, 2.911, 9.662], [1.54, 5.081, 4.023], [3.623, 6.584, 7.649], [2.022, 10.45, 4.76], [8.838, 5.143, 1.596], [6.152, 2.806, 5.443], [3.973, 4.18, 3.586], [4.827, 6.608, 3.01], [1.714, 7.1, 5.674], [6.185, 5.126, 4.782], [7.067, 0.343, 5.1], [6.251, 4.605, 2.221], [0.412, 1.558, 1.025], [6.35, 8.286, 4.419], [2.836, 9.0, 6.994], [2.499, 0.948, 6.992], [6.178, 9.82, 9.126], [9.533, 1.083, 4.761], [7.812, 2.812, 1.324], [0.2, 7.103, 3.168], [1.186, 7.299, 8.344], [0.205, 0.453, 9.306], [9.476, 6.297, 8.096], [2.701, 0.53, 2.028], [8.346, 7.677, 6.03], [4.947, 9.28, 2.342], [8.157, 8.102, 1.119], [9.739, 8.839, 8.731], [3.914, 4.479, 9.775], [2.505, 3.221, 5.609], [8.437, 2.885, 6.37], [9.11, 0.542, 7.386], [7.894, 0.588, 2.626], [4.206, 1.789, 9.448], [2.234, 3.138, 8.329], [5.045, 7.295, 10.328], [8.316, 6.868, 3.448], [6.292, 0.657, 0.517], [1.862, 2.734, 3.003], [4.609, 0.836, 4.505], [8.173, 3.769, 3.864], [2.545, 2.769, 0.409], [10.213, 5.886, 5.503], [7.929, 5.098, 6.443], [3.743, 8.645, 4.319], [6.472, 5.309, 8.756], [7.058, 2.272, 8.974], [8.864, 0.706, 0.166], [5.436, 0.891, 7.075], [0.486, 9.941, 6.874]], "Si": [[10.393, 7.362, 9.032], [5.297, 5.101, 3.445], [8.329, 0.2, 4.115], [9.521, 1.697, 6.273], [7.944, 8.027, 4.482], [9.017, 6.293, 6.494], [7.796, 4.095, 2.304], [3.19, 3.023, 9.656], [7.672, 1.215, 1.14], [1.989, 10.245, 6.388], [1.871, 1.907, 1.603], [10.209, 10.278, 8.125], [1.875, 2.442, 6.895], [5.042, 8.104, 3.516], [0.75, 6.367, 4.554], [2.481, 3.791, 4.074], [2.319, 7.457, 7.157], [7.335, 3.962, 5.296], [10.196, 1.518, 10.362], [5.825, 1.248, 5.565]], "Ta": [[4.811, 5.98, 9.076], [5.826, 0.933, 8.96], [9.421, 6.935, 1.792], [3.495, 10.393, 3.558]], "Y": [[8.286, 3.919, 8.523], [6.257, 8.989, 0.413]]}}, "structure_relaxed_by_dft": {"cubic_cell_side_angstrom": 10.701, "positions_angstrom": {"O": [[8.769, 9.354, 4.093], [10.301, 6.979, 10.595], [0.278, 2.296, 6.652], [9.857, 2.926, 9.658], [1.534, 5.072, 4.036], [3.618, 6.588, 7.636], [2.082, 10.487, 4.78], [8.781, 5.156, 1.574], [6.133, 2.837, 5.458], [3.976, 4.19, 3.632], [4.807, 6.619, 3.041], [1.718, 7.111, 5.651], [6.208, 5.157, 4.791], [7.084, 0.372, 5.089], [6.214, 4.609, 2.243], [0.418, 1.581, 1.03], [6.349, 8.303, 4.406], [2.862, 9.001, 7.007], [2.535, 0.946, 7.018], [6.071, 9.779, 9.16], [9.556, 1.072, 4.747], [7.786, 2.818, 1.322], [0.212, 7.086, 3.141], [1.173, 7.313, 8.313], [0.22, 0.481, 9.296], [9.461, 6.31, 8.086], [2.71, 0.534, 2.016], [8.324, 7.663, 6.022], [4.943, 9.296, 2.356], [8.163, 8.119, 1.153], [9.759, 8.863, 8.741], [3.9, 4.476, 9.767], [2.505, 3.2, 5.622], [8.433, 2.845, 6.376], [9.116, 0.523, 7.378], [7.901, 0.584, 2.605], [4.184, 1.768, 9.452], [2.206, 3.126, 8.341], [5.076, 7.239, 10.334], [8.343, 6.869, 3.447], [6.313, 0.645, 0.475], [1.884, 2.728, 3.015], [4.641, 0.886, 4.48], [8.156, 3.766, 3.855], [2.551, 2.781, 0.418], [10.208, 5.907, 5.493], [7.95, 5.068, 6.456], [3.734, 8.682, 4.336], [6.424, 5.278, 8.699], [7.106, 2.169, 8.958], [8.877, 0.734, 0.161], [5.448, 0.866, 7.08], [0.514, 9.956, 6.877]], "Si": [[10.387, 7.372, 9.015], [5.288, 5.123, 3.478], [8.346, 0.205, 4.096], [9.526, 1.668, 6.264], [7.937, 8.022, 4.48], [9.009, 6.288, 6.49], [7.75, 4.092, 2.306], [3.183, 3.02, 9.654], [7.678, 1.218, 1.128], [2.024, 10.246, 6.41], [1.881, 1.916, 1.609], [10.23, 10.291, 8.125], [1.874, 2.423, 6.907], [5.018, 8.123, 3.534], [0.743, 6.374, 4.541], [2.484, 3.786, 4.096], [2.321, 7.462, 7.136], [7.338, 3.97, 5.295], [10.208, 1.532, 10.356], [5.848, 1.267, 5.582]], "Ta": [[4.795, 5.972, 9.063], [5.801, 0.904, 8.979], [9.408, 6.921, 1.778], [3.52, 10.441, 3.559]], "Y": [[8.269, 3.875, 8.531], [6.245, 8.976, 0.418]]}}, "run_times": ["a learned potential's quench at 7 K/ps in LAMMPS, 4 melts to a run, 4 runs (402 to 403 atoms): 3,101 to 4,775 s each on 4 vCPUs (AMD EPYC).", "a learned potential's quench of 6 small cells in LAMMPS (79 atoms): 196 s on 4 vCPUs (AMD EPYC).", "r²SCAN relaxation, 6 runs (79 to 80 atoms): 32 to 94 s each on 16 vCPUs (AMD EPYC, Intel Xeon).", "r²SCAN single point, 6 runs (79 to 80 atoms): 6 to 13 s each on 16 vCPUs (AMD EPYC, Intel Xeon).", "HSE06 single point, 6 runs (79 to 80 atoms): 12 to 25 s each on 16 vCPUs (AMD EPYC, Intel Xeon)."]}